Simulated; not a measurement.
{"material": "amorphous Si₁₇Se₅₇.₃Te₂₅.₇", "family": "chalcogenide glasses", "design": {"Ge": 0, "As": 0, "Sb": 0, "Si": 17, "Ga": 0, "chalcogens": {"Se": 69, "Te": 31}}, "nominal_atomic_percent": {"Si": 17, "Se": 57.27, "Te": 25.73}, "method": "One small cell of this glass, which a learned potential quenched from the melt. r²SCAN-D3 in the DFT code relaxed the atoms without spin, in a cell whose volume the potential had set, and HSE06 was run on the result. A gap lies between a cell's highest filled and lowest empty levels at Γ. The gap without tail states leaves about four orbitals per hundred atoms out of each band. The formation energy is from the elements' crystals, with no correction. The quench is many orders of magnitude faster than any real melt's, and the glass has no hydrogen or pores, so a deposited film may be denser or lighter. This composition may crystallise or unmix when it is really melted. In tests r²SCAN-D3 lowered the potential's resting cells by 20 to 75 meV/atom, so the potential's structures are approximate.", "check_against_measurements": "None of these values has been checked against measurements.", "atoms_in_the_cell": {"Se": 47, "Si": 14, "Te": 21}, "shows_crystalline_order": false, "formation_energy_ev_per_atom": -0.159, "r2scan_gap_ev": 0.988, "r2scan_gap_without_tail_states_ev": 1.466, "hse06_gap_ev": 1.383, "hse06_gap_without_tail_states_ev": 1.944, "relaxation": {"converged": true, "steps": 16, "energy_change_ev": -2.721, "largest_force_left_ev_per_angstrom": 0.051}, "structure_from_the_learned_potential": {"cubic_cell_side_angstrom": 14.003, "positions_angstrom": {"Se": [[2.577, 6.641, 7.926], [7.415, 10.721, 6.723], [3.903, 12.254, 5.103], [1.961, 6.473, 13.734], [10.745, 0.095, 11.702], [6.036, 7.448, 1.384], [13.866, 8.292, 9.804], [9.169, 3.788, 4.704], [13.973, 1.244, 13.144], [2.996, 4.161, 5.28], [3.014, 1.712, 8.306], [10.377, 1.871, 8.111], [7.82, 12.127, 10.606], [8.34, 3.663, 10.561], [12.797, 11.738, 13.969], [11.688, 10.39, 7.579], [4.349, 8.763, 5.19], [1.88, 10.436, 7.644], [12.236, 8.086, 1.351], [5.551, 10.851, 8.18], [2.965, 10.148, 2.049], [0.139, 5.568, 4.543], [7.535, 7.641, 10.164], [3.656, 8.72, 10.576], [6.225, 6.906, 8.361], [0.029, 12.256, 10.426], [8.873, 9.73, 0.447], [5.444, 10.33, 13.278], [10.584, 6.111, 12.811], [3.848, 2.126, 4.698], [8.881, 12.099, 0.212], [11.985, 12.838, 4.714], [13.67, 9.456, 4.546], [9.665, 5.461, 7.601], [4.415, 5.027, 10.932], [10.727, 10.305, 11.217], [12.874, 4.306, 1.086], [4.893, 13.348, 1.486], [6.599, 10.921, 2.947], [10.172, 9.471, 4.246], [11.797, 6.067, 4.384], [10.219, 6.909, 1.007], [9.25, 3.557, 2.353], [11.277, 0.777, 1.379], [12.064, 4.426, 10.368], [2.275, 12.051, 13.0], [0.073, 8.981, 12.065]], "Si": [[3.92, 10.514, 6.605], [12.167, 13.876, 13.474], [6.66, 9.616, 1.06], [2.015, 8.58, 9.001], [9.616, 12.137, 12.032], [11.998, 8.228, 3.628], [4.232, 6.803, 9.483], [13.165, 2.032, 1.132], [10.166, 3.882, 9.181], [12.835, 10.903, 11.85], [4.473, 10.518, 3.726], [11.849, 10.623, 5.294], [3.916, 11.518, 0.479], [0.547, 4.337, 2.645]], "Te": [[6.52, 0.035, 11.659], [12.438, 2.496, 6.746], [12.507, 12.667, 8.403], [6.665, 3.068, 7.785], [2.629, 1.333, 10.79], [3.876, 12.842, 11.071], [7.571, 1.643, 1.858], [9.501, 13.472, 4.447], [8.478, 13.039, 6.968], [9.31, 3.897, 12.954], [13.93, 3.455, 8.842], [9.878, 7.475, 9.183], [7.513, 6.932, 3.393], [5.37, 0.673, 7.988], [5.934, 2.905, 0.024], [1.972, 4.882, 11.72], [5.472, 5.626, 4.819], [0.728, 1.854, 3.085], [2.771, 5.21, 1.786], [6.579, 2.965, 4.911], [3.681, 1.37, 0.478]]}}, "structure_relaxed_by_dft": {"cubic_cell_side_angstrom": 14.003, "positions_angstrom": {"Se": [[2.651, 6.849, 7.807], [7.481, 10.417, 7.15], [3.581, 12.324, 5.058], [2.158, 6.466, 13.718], [10.71, 0.08, 11.82], [6.263, 7.531, 1.207], [13.825, 8.157, 9.804], [9.158, 3.667, 4.508], [13.88, 1.27, 13.081], [2.763, 4.319, 4.928], [2.911, 1.681, 7.445], [10.735, 1.7, 8.14], [7.718, 12.352, 10.598], [8.917, 3.414, 10.876], [12.885, 11.688, 13.97], [11.4, 10.095, 7.523], [3.768, 8.841, 4.962], [1.861, 10.603, 7.85], [12.564, 7.938, 1.433], [5.35, 10.762, 8.096], [2.666, 10.533, 1.779], [0.051, 5.067, 4.825], [7.519, 6.871, 10.506], [3.434, 8.573, 10.79], [6.182, 7.014, 8.51], [13.624, 12.083, 10.214], [8.847, 9.981, 0.735], [5.485, 10.62, 13.322], [10.28, 6.569, 12.849], [3.766, 2.223, 4.863], [8.896, 12.298, 0.301], [11.921, 12.547, 4.669], [13.815, 9.205, 4.684], [10.156, 5.331, 7.857], [4.423, 4.894, 10.743], [10.478, 10.236, 11.508], [13.142, 4.229, 1.24], [4.793, 13.666, 1.666], [6.265, 10.95, 3.05], [10.299, 9.17, 4.224], [11.788, 5.885, 4.491], [10.385, 6.97, 1.123], [9.16, 3.798, 2.144], [11.435, 0.706, 1.505], [12.515, 3.896, 10.587], [2.469, 12.605, 12.846], [13.882, 8.864, 12.044]], "Si": [[3.718, 10.554, 6.498], [12.183, 13.821, 13.542], [6.609, 9.786, 1.104], [1.955, 8.645, 9.067], [9.422, 12.203, 12.061], [12.183, 7.963, 3.688], [4.161, 6.799, 9.533], [13.314, 1.977, 1.175], [10.598, 3.643, 9.337], [12.668, 10.815, 11.859], [4.057, 10.65, 3.571], [11.909, 10.355, 5.314], [3.934, 11.907, 0.412], [0.848, 4.13, 2.866]], "Te": [[6.51, 0.39, 11.891], [12.462, 2.73, 6.546], [11.713, 12.402, 8.555], [6.71, 2.974, 7.603], [1.743, 1.691, 9.91], [4.033, 13.621, 10.979], [7.88, 1.803, 1.202], [9.399, 12.868, 4.405], [8.447, 12.817, 6.963], [10.491, 3.957, 12.814], [0.225, 3.678, 8.542], [9.737, 7.299, 9.435], [7.563, 7.169, 3.421], [5.224, 0.696, 7.773], [5.873, 2.998, 13.724], [2.166, 4.653, 11.949], [5.689, 5.85, 4.771], [0.956, 1.568, 3.025], [2.861, 5.372, 1.965], [6.559, 3.077, 4.773], [3.656, 1.895, 1.077]]}}, "run_times": ["a learned potential's quench at 0.5 K/ps in LAMMPS, 4 melts to a run, 4 runs (400 atoms): 4,654 to 6,572 s each on 4 vCPUs (AMD EPYC).", "a learned potential's quench of 6 small cells in LAMMPS (82 atoms): 218 s on 4 vCPUs (AMD EPYC).", "r²SCAN-D3 relaxation, 6 runs (78 to 82 atoms): 196 to 677 s each on 16 vCPUs (Intel Xeon).", "r²SCAN-D3 single point, 6 runs (78 to 82 atoms): 14 to 26 s each on 16 vCPUs (AMD EPYC, Intel Xeon).", "HSE06 single point, 6 runs (78 to 82 atoms): 31 to 64 s each on 16 vCPUs (AMD EPYC, Intel Xeon)."]}